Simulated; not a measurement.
{"formula": "Sr2Mg12Sn7", "space_group": "P-6", "property": "Bader charges", "method": {"name": "r²SCAN, with Bader's analysis of the density", "program": "our DFT code", "known_error": "In our tests on over 100 crystals, our DFT code's and VASP's mean charges of an element differed by 0.01 e in the median, and by about 0.3 e at most, in perchlorates, where our DFT code's match a calculation with all the electrons."}, "notes": ["Sites are numbered by element in the order of the structure's list, and are given only where an element's atoms differ by 0.05 e or more.", "A Bader charge is not an oxidation state: in a salt it's usually smaller, and in an alloy it also counts how the atoms share the space.", "Our own script averages the atoms' charges, and gives any maximum of the density on a bond between two like atoms of a non-metal or metalloid to those atoms.", "Electrons between the atoms, as in an electride, count as an atom's unless the density has a maximum there.", "The values leave out spin–orbit coupling."], "caution": "The crystal's structure or ground state is in some doubt; see the notes after the results.", "values": {"mean_charges_e": {"Sr": 1.4, "Mg": 1.49, "Sn": -2.95}, "charges_of_unlike_sites_e": {"Sn1": -2.92, "Sn2": -2.91, "Sn3": -2.99}, "mean_basin_volumes_Å3": {"Sr": 22.0, "Mg": 8.1, "Sn": 56.3}}, "structure": {"cell": {"a": 11.646, "c": 4.554}, "sites": [["Sr", "1a", 0, 0, 0], ["Sr", "1d", "1/3", "2/3", 0.5], ["Mg", "3j", 0.0967, 0.3847, 0], ["Mg", "3j", 0.3878, 0.2139, 0], ["Mg", "3k", 0.0494, 0.7594, 0.5], ["Mg", "3k", 0.5386, 0.1155, 0.5], ["Sn", "1e", "2/3", "1/3", 0], ["Sn", "3j", 0.0811, 0.6241, 0], ["Sn", "3k", 0.2503, 0.0398, 0.5]], "relaxed_in": "r²SCAN", "starting_structure": "a guess, made by putting other elements into another crystal's structure, and relaxing or resizing it with learned potentials"}, "ground_state": {"method": "r²SCAN", "program": "our DFT code", "energy_above_hull_meV_per_atom": 4, "magnetic_order": "none"}, "notes_on_the_results": {"notes": ["The remaining notes are on the crystal's structure and ground state.", "Learned potentials relaxed some other structures of this formula and put them higher, and DFT didn't calculate them, so one may still be lower."]}, "run_times": {"this_property": ["Our DFT code, r²SCAN single point with Bader charges (21 atoms, 275 k-points): 43 s on 16 vCPUs (Intel Xeon)."]}}